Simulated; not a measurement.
{"formula": "Mg2TaN3", "space_group": "C2/c", "property": "band gap", "method": {"name": "HSE06, without phonons or spin–orbit coupling, but for the values that name the coupling", "program": "dft", "known_error": "In our tests on 150 semiconductors to which it gave 1 to 4 eV, HSE06 missed the measured gap by 0.3 eV on average, and was up to about 1 eV too narrow in ionic ones."}, "notes": ["HSE06's band edges were sought on its k-mesh, at points where the ground state's bands lie at or near their edges, and where its own levels pointed to a narrower gap. So a place that symmetry doesn't fix is usually taken from those bands, and is only rough.", "The change that spin–orbit coupling makes to the gap is from HSE06 made self-consistent with it.", "Coordinates of k are in the reciprocal axes of the conventional cell."], "structure": {"cell": {"a": 9.463, "b": 6.16, "c": 5.681, "beta": 117.45}, "sites": [["Mg", "8f", 0.1642, 0.08, 0.0759], ["Ta", "4e", 0, 0.4109, 0.25], ["N", "4e", 0, 0.0994, 0.25], ["N", "8f", 0.156, 0.431, 0.0748]], "relaxed_in": "r²SCAN", "starting_structure": "a guess, made by putting other elements into another crystal's structure, and relaxing or resizing it with learned potentials"}, "values": {"band_gap_eV": 2.66, "gap_type": "indirect", "valence_top_at": "Γ", "conduction_bottom_at": "near k = (0.58, 0, −0.29)", "least_direct_gap_eV": 3.44, "least_direct_gap_at": "near k = (0.33, 0, −0.19)", "band_gap_with_spin_orbit_eV": 2.66, "least_direct_gap_with_spin_orbit_eV": 3.44}, "ground_state": {"method": "r²SCAN", "program": "dft", "energy_above_hull_meV_per_atom": 0, "band_gap_eV": 2.0, "band_gap_with_spin_orbit_eV": 2.0, "magnetic_order": "none"}, "run_times": {"this_property": ["HSE06 single point with band energies, 2 runs (12 atoms): 9 s (3×3×3 k-mesh, bands at 2 k-points) and 16 s (60 k-points, bands at 5 k-points) on 16 vCPUs (AMD EPYC).", "HSE06+SOC single point with band energies (12 atoms, 3×3×3 k-mesh, bands at 2 k-points): 32 s on 16 vCPUs (AMD EPYC).", "Together these used 15 vCPU-minutes."]}}